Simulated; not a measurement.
{"title": "Sb (adatom) + Si (top layer) → Sb (top layer) + Si (adatom), on Si(001)-2×1, strained by +1.5% in its plane", "sort": "incorporation of an adatom", "process": "epitaxy on Si from the vapour, or its doping, pretreatment or contamination", "equation": "Sb (adatom) + Si (top layer) → Sb (top layer) + Si (adatom)", "surface": "Si(001)-2×1, strained by +1.5% in its plane: rows of dimers, eight to a cell. It is clean.", "series": [{"series": "incorporation of an adatom, as the strain changes (dopant: Sb; crystal: Si; face: (001)-2×1; cover: none)", "what_changes": "the strain", "here": "strained by +1.5% in its plane"}, {"series": "incorporation of an adatom, as the dopant changes (crystal: Si; face: (001)-2×1; cover: none; strain: strained by +1.5% in its plane)", "what_changes": "the dopant", "here": "Sb"}], "method": {"slab": "The slab has 7 atomic layers, and was built, before its strain, at the bulk's r²SCAN+rVV10 lattice constants. Its lowest two layers are held, as is the underside's ending of H. The top's reconstruction and cover were chosen, and weren't tested against others. For this record DFT relaxed all but the 64 held atoms of the slab's 145 (Si₁₁₂SbH₃₂), in a periodic cell of 15.61 by 15.61 Å at 90° (2.44 nm²) that is 25 Å high.", "dft": "Plane-wave PAW DFT in our DFT code, with a cutoff of 510 eV (around which the plane waves fade out), the single k-point (0.25, 0.25), Gaussian smearing of 0.02 eV and a dipole correction. Structures were converged on r²SCAN+rVV10's own forces, to 0.03 eV/Å unless a doubt says otherwise, by our optimiser, in which a learned potential only chooses the next point. Each energy is then a single point with a search for lower electronic states, magnetic ones included. The values in HSE06-D3(BJ), rev-vdW-DF2 and RPBE are such single points on r²SCAN+rVV10's structures, and not those methods' own minima or saddles. RPBE has no dispersion term, so can put a state that dispersion binds, as it does a large adsorbed molecule, far too high.", "search": "Where a state's sites or forms were searched, that was done with the potential PET-MAD (PET-MAD-S 1.6, learned from r²SCAN without spin), with D3(BJ) added. DFT relaxed the lowest few, and its lowest is given, passing over any that were seen to have split or swapped atoms. A lower form may exist.", "warnings": "The optimiser's points go through the program's interface for dynamics, which can warn of a trajectory's energy whenever the search jumps to an unrelated structure. A real change of electronic state at a given structure shows against its single point, and is then listed as a doubt."}, "known_errors": ["This sort of energy hasn't been checked against measurements.", "On our structures, mostly of non-metals, VASP's single points repeated 133 of r²SCAN+rVV10's barriers to 0.008 eV on average (1% of their mean size), and 159 reaction energies to 0.012 eV (1%). A finer k-mesh moved such values by under 0.01 eV on average (under 1%), and by 0.17 eV at most.", "Energies are electronic ones, extrapolated to no smearing, with no zero-point, thermal or entropy terms and no spin–orbit coupling. They hold for this slab and coverage, and the slab's size wasn't varied for this case."], "values": [{"quantity": "incorporation energy", "definition": "The change in energy as an adatom of Sb and one Si atom of the top layer swap roles, which is negative where that is favoured. Each adatom is in the lowest place that was found near the site, other than those in which it enters the lattice, which can be lower. No path between the two was calculated.", "eV": {"r²SCAN+rVV10": -0.29, "HSE06-D3(BJ)": -0.31, "rev-vdW-DF2": -0.28, "RPBE": -0.11}, "agreement": "The slab's 3 methods with dispersion agree on the sign, and span 0.03 eV, or 10% of r²SCAN+rVV10's value. RPBE, without dispersion, has the same sign as r²SCAN+rVV10."}], "notes": ["HSE06-D3(BJ)'s values are less sure, since the program warned of the state “Sb as an adatom” and the state “Sb in the top layer, and the Si atom that it displaced as an adatom nearby” (dispersion reference change)."], "states": {"about": "All of these are r²SCAN+rVV10's, unless a key names another method. An atom's number is its place in the cell, and a bonded neighbour is any atom within about 1.3 times the sum of the covalent radii, which at a saddle can be a mere contact. Bader's charges are left out where their basins were doubtful, and on a slab with covalent bonds between like atoms, where their signs can mislead. Löwdin's are on another scale, and are too positive by the electrons that their orbitals miss, as their mean shows. Atoms' moments are Hirshfeld's. A slab's gap and edges are those of the whole thin slab at its k-points, surface states and underside included, so they aren't the material's own. Those points omit Γ, so they can overstate even the slab's gap, and serve only to compare states. The dipole is the whole cell's, and is positive where its positive end is on top.", "each": [{"state": "Sb as an adatom", "formula": "Si₁₁₂SbH₃₂", "forms_relaxed_by_dft": 7, "bonded_neighbours_Å": {"Sb145": "Si16 2.57, Si15 2.59", "Si11": "Si12 2.32, Si23 2.38, Si27 2.39"}, "loewdin_charges_e": {"Sb145": 0.16, "Si11": -0.13, "mean of all atoms": 0.04}, "moments_muB": {"cell": 1.0, "Sb145": 0.79}, "gap_eV": {"r²SCAN+rVV10": 0.47, "HSE06-D3(BJ)": 0.84}, "band_edges_from_the_vacuum_eV": {"r²SCAN+rVV10": {"highest_filled": -5.18, "lowest_empty": -4.71}, "HSE06-D3(BJ)": {"highest_filled": -5.34, "lowest_empty": -4.5}}, "dipole_e_Å": -0.19, "positions_Å": "Si11 8.45 7.80 15.11; Si12 10.66 7.75 14.44; Si15 8.50 11.70 14.75; Si16 10.85 11.70 14.78; Si23 7.91 5.94 13.72; Si27 7.92 9.66 13.70; Sb145 9.67 11.70 17.06"}, {"state": "Sb in the top layer, and the Si atom that it displaced as an adatom nearby", "formula": "Si₁₁₂SbH₃₂", "forms_relaxed_by_dft": 8, "bonded_neighbours_Å": {"Si145": "Si8 2.37, Si12 2.37, Si24 2.42", "Sb11": "Si27 2.61, Si23 2.61, Si12 2.65"}, "loewdin_charges_e": {"Si145": -0.01, "Sb11": 0.13, "mean of all atoms": 0.04}, "moments_muB": {"cell": 1.0, "Si7": 0.54}, "gap_eV": {"r²SCAN+rVV10": 0.42, "HSE06-D3(BJ)": 0.76}, "band_edges_from_the_vacuum_eV": {"r²SCAN+rVV10": {"highest_filled": -5.16, "lowest_empty": -4.74}, "HSE06-D3(BJ)": {"highest_filled": -5.3, "lowest_empty": -4.54}}, "dipole_e_Å": -0.25, "positions_Å": "Si8 10.86 4.09 14.91; Sb11 8.34 7.77 15.33; Si12 10.96 7.64 14.93; Si23 7.85 5.84 13.64; Si24 11.66 5.87 13.45; Si27 7.89 9.73 13.67; Si145 12.20 5.82 15.81"}]}, "run_times": ["relaxations with the learned potential PET-MAD and D3(BJ), 2 runs (145 atoms): 177 to 393 s each on 8 vCPUs (Intel Xeon).", "r²SCAN+rVV10 relaxation in our DFT code, with the learned potential PET-MAD choosing the steps, 15 runs (145 atoms): 357 to 1,065 s each on 16 vCPUs (AMD EPYC).", "r²SCAN+rVV10 single point in our DFT code, with a search for lower electronic states, 15 runs (145 atoms): 144 to 446 s each on 16 vCPUs (AMD EPYC).", "rev-vdW-DF2 single point in our DFT code, with a search for lower electronic states, 2 runs (145 atoms): 106 to 114 s each on 16 vCPUs (AMD EPYC).", "RPBE single point in our DFT code, with a search for lower electronic states, 2 runs (145 atoms): 109 to 110 s each on 16 vCPUs (AMD EPYC).", "HSE06-D3(BJ) single point in our DFT code, with a search for lower electronic states, 2 runs (145 atoms): 24 to 49 s each on one H200."]}